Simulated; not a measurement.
{"series": "added HCl (1 for each (1×1) cell), on bare (110) faces of the class: oxide", "what_changes": "the material, and with it the slab's cell and thickness", "about": "These values are gathered from the members' own records, and the series may have further members that aren't given here. A pair of members is compared in the methods that have both. The methods disagree on it if two put it in opposite orders, each by more than any stated margin, and it's otherwise too close to tell if one is within that margin. Signs are counted likewise. A percentage is null where the mean size is within the margin. Agreement between methods doesn't show that they're right.", "quantities": [{"quantity": "the mean energy of HCl(g) → HCl(surface, split or whole), in eV", "methods_and_checks": ["r²SCAN+rVV10, on the lowest structures that a search on learned potentials and DFT's relaxations found. A mean or a change counts from the starting surface. RPBE, rev-vdW-DF2 and HSE06 are single points on the r²SCAN+rVV10 structures and lattice, and of those only rev-vdW-DF2 has dispersion. The cell keeps the untreated lattice, so a modified layer can be strained. Energies have no zero-point, thermal or spin–orbit terms, and none is a barrier. These values haven't been checked against measurements."], "members": [{"member": "bare rutile GeO₂(110), at 5.6 per nm²", "note": "The added atoms lie on the surface, and break none of its back bonds. Still whole: 1 of the 6 HCl.", "r²SCAN+rVV10": -1.25, "RPBE": -0.38, "rev-vdW-DF2": -1.04, "HSE06": -0.91}, {"member": "bare rutile SnO₂(110), at 4.7 per nm²", "note": "The added atoms lie on the surface, and break none of its back bonds. Still whole: 0 of the 6 HCl.", "r²SCAN+rVV10": -2.15, "RPBE": -1.17, "rev-vdW-DF2": -1.83, "HSE06": -1.81}, {"member": "bare rutile TiO₂(110), at 5.2 per nm²", "note": "Back bonds broken in the cell: 4. Added atoms that lie beneath a neighbour, other than H on N, O or a halogen: 0. Still whole: 0 of the 6 HCl. New bonds among the surface's own atoms: 2 Ti–O. Formed, and still on the surface: 2 H₂O (2 bonded to an atom of the surface).", "r²SCAN+rVV10": -1.21, "RPBE": -0.29, "rev-vdW-DF2": -1.03, "HSE06": -0.84}], "agreement": {"margin": 0.03, "all methods": {"on_each_member's_sign": {"agree": 3, "disagree": 0}, "on_each_pair's_order": {"agree": 2, "disagree": 0, "too_close_to_tell": 1}}, "RPBE against r²SCAN+rVV10": {"on_each_member's_sign": {"agree": 3, "disagree": 0}, "on_each_pair's_order": {"agree": 3, "disagree": 0}, "mean_difference": 0.923, "mean_absolute_difference_as_percent_of_the_mean_size": 60.1, "mean_absolute_difference_in_changes_between_members_as_percent_of_their_mean_size": 11.7}, "rev-vdW-DF2 against r²SCAN+rVV10": {"on_each_member's_sign": {"agree": 3, "disagree": 0}, "on_each_pair's_order": {"agree": 2, "disagree": 0, "too_close_to_tell": 1}, "mean_difference": 0.237, "mean_absolute_difference_as_percent_of_the_mean_size": 15.4, "mean_absolute_difference_in_changes_between_members_as_percent_of_their_mean_size": 14.9}, "HSE06 against r²SCAN+rVV10": {"on_each_member's_sign": {"agree": 3, "disagree": 0}, "on_each_pair's_order": {"agree": 3, "disagree": 0}, "mean_difference": 0.35, "mean_absolute_difference_as_percent_of_the_mean_size": 22.8, "mean_absolute_difference_in_changes_between_members_as_percent_of_their_mean_size": 3.2}}}, {"quantity": "the rise of the vacuum level over the slab's inside, in eV", "methods_and_checks": [{"for": ["bare rutile GeO₂(110), at 5.6 per nm²", "bare rutile SnO₂(110), at 4.7 per nm²"], "about": "r²SCAN+rVV10, on the lowest structures that a search on learned potentials and DFT's relaxations found. A mean or a change counts from the starting surface. RPBE, rev-vdW-DF2 and HSE06 are single points on the r²SCAN+rVV10 structures and lattice, and of those only rev-vdW-DF2 has dispersion. The cell keeps the untreated lattice, so a modified layer can be strained. Energies have no zero-point, thermal or spin–orbit terms, and none is a barrier. These values haven't been checked against measurements."}, {"for": ["bare rutile TiO₂(110), at 5.2 per nm²"], "about": "r²SCAN+rVV10, on the lowest structures that a search on learned potentials and DFT's relaxations found. A mean or a change counts from the starting surface. RPBE, rev-vdW-DF2 and HSE06 are single points on the r²SCAN+rVV10 structures and lattice, and of those only rev-vdW-DF2 has dispersion. The cell keeps the untreated lattice, so a modified layer can be strained. Energies have no zero-point, thermal or spin–orbit terms, and none is a barrier. These values haven't been checked against measurements. A rebuilt layer's shift of levels depends on the structure that its search ended in, which all the methods share. In 76 such layers a second search moved it by a mean 22% (0.24 eV) in r²SCAN+rVV10, and by up to 2 eV, with a change of sign. It moved 78 plain overlayers' shifts by a mean 4%, and seven of those by 0.05 to 0.5 eV."}], "members": [{"member": "bare rutile GeO₂(110), at 5.6 per nm²", "r²SCAN+rVV10": 0.05, "RPBE": 0.14, "rev-vdW-DF2": 0.03, "HSE06": 0.04}, {"member": "bare rutile SnO₂(110), at 4.7 per nm²", "r²SCAN+rVV10": 0.01, "RPBE": 0.12, "rev-vdW-DF2": 0.0, "HSE06": -0.02}, {"member": "bare rutile TiO₂(110), at 5.2 per nm²", "r²SCAN+rVV10": 0.47, "RPBE": 0.53, "rev-vdW-DF2": 0.39, "HSE06": 0.49}], "agreement": {"margin": 0.03, "all methods": {"on_each_member's_sign": {"agree": 1, "disagree": 0, "too_close_to_tell": 2}, "on_each_pair's_order": {"agree": 2, "disagree": 0, "too_close_to_tell": 1}}, "RPBE against r²SCAN+rVV10": {"on_each_member's_sign": {"agree": 2, "disagree": 0, "too_close_to_tell": 1}, "on_each_pair's_order": {"agree": 2, "disagree": 0, "too_close_to_tell": 1}, "mean_difference": 0.0867, "mean_absolute_difference_as_percent_of_the_mean_size": 49.1, "mean_absolute_difference_in_changes_between_members_as_percent_of_their_mean_size": 10.9}, "rev-vdW-DF2 against r²SCAN+rVV10": {"on_each_member's_sign": {"agree": 1, "disagree": 0, "too_close_to_tell": 2}, "on_each_pair's_order": {"agree": 2, "disagree": 0, "too_close_to_tell": 1}, "mean_difference": -0.0367, "mean_absolute_difference_as_percent_of_the_mean_size": 20.8, "mean_absolute_difference_in_changes_between_members_as_percent_of_their_mean_size": 15.2}, "HSE06 against r²SCAN+rVV10": {"on_each_member's_sign": {"agree": 2, "disagree": 0, "too_close_to_tell": 1}, "on_each_pair's_order": {"agree": 3, "disagree": 0}, "mean_difference": -0.00667, "mean_absolute_difference_as_percent_of_the_mean_size": 11.3, "mean_absolute_difference_in_changes_between_members_as_percent_of_their_mean_size": 10.9}}}]}